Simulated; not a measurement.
{"series": "Thermal ALD from Ru(tmm)(CO)3 and O2 and then H2", "what_changes": "the film or its face", "about": "These values are gathered from the members' own records, and the series may have further members that aren't given here. A pair of members is compared in the methods that have both. The methods disagree on it if two put it in opposite orders, each by more than any stated margin, and it's otherwise too close to tell if one is within that margin. Signs are counted likewise. A percentage is null where the mean size is within the margin. Agreement between methods doesn't show that they're right.", "quantities": [{"quantity": "the lowest temperature at which the film grows, limited or not, in K", "methods_and_checks": ["Our own mean-field simulations of thermal ALD on one face of the film, every 25 °C from 50 to 650 °C, with rate constants from plane-wave DFT: rev-vdW-DF2's structures and vibrations, and each functional's single points. Doses are 10 Pa of the precursor for 2 s and 100 Pa of each co-reactant for 10 s. optB88-vdW is close kin to rev-vdW-DF2, and RPBE has no dispersion, which can give a molecule a false barrier to landing. The model has only the film's own surface and buries free carbon only where a quantity says so, so it can miss the decomposition that ends a real window. It assumes that by-products never return, so that an uphill cycle can run, that a dose of Si or B limits itself, and that just one layer of a compound film can react in a cycle, and mixes freely. It also assumes that H and a co-reactant's own species don't crowd the precursor's, though in DFT's layers they do. Many windows rest on that, so a note gives rev-vdW-DF2's value with shared crowding where it differs. Each cycle has its own list of steps, whose choice can change a carbon-bearing precursor's growth hundreds of times, and decide whether there is any. A full layer can jam, since a step's products need their whole size in it, which can give a false lack of growth. Growth can be very sensitive to those sizes: making one residue 7% smaller cut one cycle's a hundredfold, and giving fragments that differ only in H their own sizes, in place of one, moved some onsets by over 200 K, in several functionals alike. Growth counts as the film's where it's near its composition, the precursor doesn't go on depositing with its residues, and no one foreign solid stays favoured, with over one atom a nm² of its foreign elements on the face, through all the doses (in unlimited growth, the precursor's) of the last cycle, or of most of the last ones where they swing. One usually is after some dose, so a real film may be impure. Growth doesn't count as self-limited where a longer dose of the precursor, or of a co-reactant with Al or Zn, was found to raise the deposit steeply, to several layers. All four functionals put every checked deposition from a halide, a carbonyl or RuO4 too far uphill, by about half of its enthalpy's mean size, so a lack of growth, or etching, may be false even where they agree. This model missed our pass mark against published processes (70% of each outcome right, and temperatures within 50 K, better than guessing their median and 75% in order). So did an earlier version, whose cases guided its changes. It ran at its own doses, on flat faces, and is fitted to no case, but wasn't built blind to any. Growth counted, self-limited or not, at any temperature that the paper tried, unless one foreign solid stayed favoured. The figures are rev-vdW-DF2's. Its new cases are too few for a pass. Of 6 processes that grew the metal, it grew it in 3, but all of those are just old cases with one more dose. In 6 that grew an oxide or a nitride, it grew no metal, but nothing else either. For 7 precursors, its temperatures of decomposition were a mean 219 K from the published ones (42% of the absolute temperature; +162 K with its sign), or 120 K (23%; +40 K) if their carbon can become graphite, against 85 K for guessing their median. Many of the published ones are only upper bounds, and one is disputed. On the old cases, which are no test of the changes, it grew the metal in 19 of the 24 that did (RPBE in 4, and rev-vdW-DF2 in 2 if every adsorbate crowds every other), and wrongly in 3 of the 11 that didn't. It was off by 78 K (16%; +58 K) in 18 lowest reported temperatures of growth, against 47 K for guessing, and by 267 K (50%; +255 K) in 8 of decomposition, or 126 K (24%; +37 K) with graphite, against 86 K. Temperatures outside 50 to 650 °C count as those ends, and without graphite 9 of the 15 precursors didn't decompose below 650 °C. Most of the processes that grew the metal burn the ligands of Ru, Rh or Ir, and none confirms the model's growth from a chloride, or of a silicide or an aluminide. The model also missed our pass mark on published processes for Co, Cu, Ni, Pt, W and four nitrides, with no silicide or aluminide among them. They were listed beforehand, but the model was then changed after runs on closely related cycles, and a few weren't calculated. In rev-vdW-DF2 it grew the metal in 13 of 15 that did (7 if every adsorbate crowds every other, and 4 in RPBE), though two of those were only a Cu precursor's own decomposition. The count stayed at 13 until more of nitrogen's steps were added, which made it 14, but that came after these results had been seen, so the gain is no test. It grew the metal in just 2 of 12 more that had been set aside as poorer tests. It grew a conducting nitride in 2 of 10 that did, and only from 450 °C. Of 28 that gave an oxide, another nitride or nothing, it wrongly grew the conductor in 11 (4 with that crowding), and nothing in 14. With O₂ or O₃ as the only co-reactant, all 12 processes of Co, Cu, Ni and W really gave oxides, but it gave the metal in 7. It was off by a mean 122 K (23% of the absolute temperature; +89 K with its sign) in 11 lowest reported temperatures of growth, most of all on the nitrides, against 79 K for guessing their median. In 11 temperatures of decomposition, many only bounds and none on Cu or Ni, it was off by 264 K (51%; +264 K), or 135 K (26%; +84 K) with graphite, against 66 K. Those figures count as 650 °C the 2 that didn't grow below that, and the 7 that didn't decompose (1 with graphite)."], "members": [{"member": "Ru(0001)", "note": "With shared crowding, 598 K. At 250 °C rev-vdW-DF2 favours solid C after Ru(tmm)(CO)3, by 1.01 eV an atom; and RuO2 after O2, by 0.72 eV an atom. The model keeps such atoms on top, for another dose to remove, so a real film may be less pure, or that solid. The precursor's carbon has no sink in the model's main runs, so any that stays shuts the face, and limits the growth by assumption. A lack of deposition by the precursor alone, or a window's upper end, is therefore no sign that it's stable. In the other limit, if its carbon can also become graphite with no barrier, which may be too easy, the precursor alone first goes on depositing at 300 °C in rev-vdW-DF2. Only bare C atoms and chains become graphite, so any other fragments can jam the face, and delay that by over 100 K. RuO2 leaves as fast as its vapour pressure in the model allows at 500 °C in RPBE. That rate is an upper bound, and the pressure can be several powers of ten off, so any etching, onset or end of growth there is unsure.", "rev-vdW-DF2": 373.0, "r²SCAN+rVV10": 423.0, "optB88-vdW": 373.0, "RPBE": 398.0}, {"member": "Ru(10-11)", "note": "Perhaps lower in rev-vdW-DF2 and r²SCAN+rVV10. With shared crowding, 648 K. At 225 °C rev-vdW-DF2 favours solid C after Ru(tmm)(CO)3, by 0.80 eV an atom; and RuO2 after O2, by 0.74 eV an atom. The model keeps such atoms on top, for another dose to remove, so a real film may be less pure, or that solid. The precursor's carbon has no sink in the model's main runs, so any that stays shuts the face, and limits the growth by assumption. A lack of deposition by the precursor alone, or a window's upper end, is therefore no sign that it's stable. In the other limit, if its carbon can also become graphite with no barrier, which may be too easy, the precursor alone first goes on depositing at 275 °C in rev-vdW-DF2. Only bare C atoms and chains become graphite, so any other fragments can jam the face, and delay that by over 100 K. RuO3 leaves as fast as its vapour pressure in the model allows at 625 to 650 °C in r²SCAN+rVV10. That rate is an upper bound, and the pressure can be several powers of ten off, so any etching, onset or end of growth there is unsure. Near or below the simulated amounts of O*, DFT's layers rebuild the face or react, so their saturation is unsure, and a real face may go on reacting.", "rev-vdW-DF2": 323.0, "r²SCAN+rVV10": 323.0, "optB88-vdW": 348.0, "RPBE": 373.0}, {"member": "Ru(10-15)", "note": "With shared crowding, 523 K. At 275 °C rev-vdW-DF2 favours solid C after Ru(tmm)(CO)3, by 0.93 eV an atom; and RuO2 after O2, by 0.70 eV an atom. The model keeps such atoms on top, for another dose to remove, so a real film may be less pure, or that solid. In the model all sites are alike, and each fragment and top has the best place that was found, so on this face every site can act as the step's edge, and the terraces have no paths of their own. As the precursor lands, a ligand already lets go of much of its hold on the metal, so its binding includes that, and its first barriers aren't those of the whole molecule. Whether a search finds such a form is partly chance, and can make similar precursors' binding differ by over 2 eV. The precursor's carbon has no sink in the model's main runs, so any that stays shuts the face, and limits the growth by assumption. A lack of deposition by the precursor alone, or a window's upper end, is therefore no sign that it's stable. In the other limit, if its carbon can also become graphite with no barrier, which may be too easy, the precursor alone first goes on depositing at 125 °C in rev-vdW-DF2. Only bare C atoms and chains become graphite, so any other fragments can jam the face, and delay that by over 100 K. RuO2 or RuO3 leaves as fast as its vapour pressure in the model allows at 550 to 650 °C in rev-vdW-DF2; 600 to 650 °C in r²SCAN+rVV10; 525 to 650 °C in optB88-vdW; 400 to 575 °C in RPBE. That rate is an upper bound, and the pressure can be several powers of ten off, so any etching, onset or end of growth there is unsure. Up to 400 °C the film is etched as RuO4 in only some functionals (275 to 400 °C in RPBE), so that may be their error.", "rev-vdW-DF2": 398.0, "r²SCAN+rVV10": 398.0, "optB88-vdW": 423.0, "RPBE": 398.0}], "agreement": {"margin": 25.0, "all methods but RPBE": {"on_each_member's_sign": {"agree": 3, "disagree": 0}, "on_each_pair's_order": {"agree": 1, "disagree": 0, "too_close_to_tell": 2}}, "all methods": {"on_each_member's_sign": {"agree": 3, "disagree": 0}, "on_each_pair's_order": {"agree": 0, "disagree": 0, "too_close_to_tell": 3}}, "r²SCAN+rVV10 against rev-vdW-DF2": {"on_each_member's_sign": {"agree": 3, "disagree": 0}, "on_each_pair's_order": {"agree": 2, "disagree": 0, "too_close_to_tell": 1}, "mean_difference": 16.7, "mean_absolute_difference_as_percent_of_the_mean_size": 4.6, "mean_absolute_difference_in_changes_between_members_as_percent_of_their_mean_size": 66.7}, "optB88-vdW against rev-vdW-DF2": {"on_each_member's_sign": {"agree": 3, "disagree": 0}, "on_each_pair's_order": {"agree": 1, "disagree": 0, "too_close_to_tell": 2}, "mean_difference": 16.7, "mean_absolute_difference_as_percent_of_the_mean_size": 4.6, "mean_absolute_difference_in_changes_between_members_as_percent_of_their_mean_size": 33.3}, "RPBE against rev-vdW-DF2": {"on_each_member's_sign": {"agree": 3, "disagree": 0}, "on_each_pair's_order": {"agree": 0, "disagree": 0, "too_close_to_tell": 3}, "mean_difference": 25.0, "mean_absolute_difference_as_percent_of_the_mean_size": 6.9, "mean_absolute_difference_in_changes_between_members_as_percent_of_their_mean_size": 66.7}}}, {"quantity": "the lowest temperature at which one dose of the precursor by itself leaves a C atom a nm² in broken ligands, in K", "methods_and_checks": ["Our own mean-field simulations of thermal ALD on one face of the film, every 25 °C from 50 to 650 °C, with rate constants from plane-wave DFT: rev-vdW-DF2's structures and vibrations, and each functional's single points. Doses are 10 Pa of the precursor for 2 s and 100 Pa of each co-reactant for 10 s. optB88-vdW is close kin to rev-vdW-DF2, and RPBE has no dispersion, which can give a molecule a false barrier to landing. The model has only the film's own surface and buries free carbon only where a quantity says so, so it can miss the decomposition that ends a real window. It assumes that by-products never return, so that an uphill cycle can run, that a dose of Si or B limits itself, and that just one layer of a compound film can react in a cycle, and mixes freely. It also assumes that H and a co-reactant's own species don't crowd the precursor's, though in DFT's layers they do. Many windows rest on that, so a note gives rev-vdW-DF2's value with shared crowding where it differs. Each cycle has its own list of steps, whose choice can change a carbon-bearing precursor's growth hundreds of times, and decide whether there is any. A full layer can jam, since a step's products need their whole size in it, which can give a false lack of growth. Growth can be very sensitive to those sizes: making one residue 7% smaller cut one cycle's a hundredfold, and giving fragments that differ only in H their own sizes, in place of one, moved some onsets by over 200 K, in several functionals alike. Growth counts as the film's where it's near its composition, the precursor doesn't go on depositing with its residues, and no one foreign solid stays favoured, with over one atom a nm² of its foreign elements on the face, through all the doses (in unlimited growth, the precursor's) of the last cycle, or of most of the last ones where they swing. One usually is after some dose, so a real film may be impure. Growth doesn't count as self-limited where a longer dose of the precursor, or of a co-reactant with Al or Zn, was found to raise the deposit steeply, to several layers. All four functionals put every checked deposition from a halide, a carbonyl or RuO4 too far uphill, by about half of its enthalpy's mean size, so a lack of growth, or etching, may be false even where they agree. This model missed our pass mark against published processes (70% of each outcome right, and temperatures within 50 K, better than guessing their median and 75% in order). So did an earlier version, whose cases guided its changes. It ran at its own doses, on flat faces, and is fitted to no case, but wasn't built blind to any. Growth counted, self-limited or not, at any temperature that the paper tried, unless one foreign solid stayed favoured. The figures are rev-vdW-DF2's. Its new cases are too few for a pass. Of 6 processes that grew the metal, it grew it in 3, but all of those are just old cases with one more dose. In 6 that grew an oxide or a nitride, it grew no metal, but nothing else either. For 7 precursors, its temperatures of decomposition were a mean 219 K from the published ones (42% of the absolute temperature; +162 K with its sign), or 120 K (23%; +40 K) if their carbon can become graphite, against 85 K for guessing their median. Many of the published ones are only upper bounds, and one is disputed. On the old cases, which are no test of the changes, it grew the metal in 19 of the 24 that did (RPBE in 4, and rev-vdW-DF2 in 2 if every adsorbate crowds every other), and wrongly in 3 of the 11 that didn't. It was off by 78 K (16%; +58 K) in 18 lowest reported temperatures of growth, against 47 K for guessing, and by 267 K (50%; +255 K) in 8 of decomposition, or 126 K (24%; +37 K) with graphite, against 86 K. Temperatures outside 50 to 650 °C count as those ends, and without graphite 9 of the 15 precursors didn't decompose below 650 °C. Most of the processes that grew the metal burn the ligands of Ru, Rh or Ir, and none confirms the model's growth from a chloride, or of a silicide or an aluminide. The model also missed our pass mark on published processes for Co, Cu, Ni, Pt, W and four nitrides, with no silicide or aluminide among them. They were listed beforehand, but the model was then changed after runs on closely related cycles, and a few weren't calculated. In rev-vdW-DF2 it grew the metal in 13 of 15 that did (7 if every adsorbate crowds every other, and 4 in RPBE), though two of those were only a Cu precursor's own decomposition. The count stayed at 13 until more of nitrogen's steps were added, which made it 14, but that came after these results had been seen, so the gain is no test. It grew the metal in just 2 of 12 more that had been set aside as poorer tests. It grew a conducting nitride in 2 of 10 that did, and only from 450 °C. Of 28 that gave an oxide, another nitride or nothing, it wrongly grew the conductor in 11 (4 with that crowding), and nothing in 14. With O₂ or O₃ as the only co-reactant, all 12 processes of Co, Cu, Ni and W really gave oxides, but it gave the metal in 7. It was off by a mean 122 K (23% of the absolute temperature; +89 K with its sign) in 11 lowest reported temperatures of growth, most of all on the nitrides, against 79 K for guessing their median. In 11 temperatures of decomposition, many only bounds and none on Cu or Ni, it was off by 264 K (51%; +264 K), or 135 K (26%; +84 K) with graphite, against 66 K. Those figures count as 650 °C the 2 that didn't grow below that, and the 7 that didn't decompose (1 with graphite)."], "members": [{"member": "Ru(0001)", "note": "Perhaps lower in rev-vdW-DF2, r²SCAN+rVV10, optB88-vdW and RPBE. The precursor's carbon has no sink in the model's main runs, so any that stays shuts the face, and limits the growth by assumption. A lack of deposition by the precursor alone, or a window's upper end, is therefore no sign that it's stable. In the other limit, if its carbon can also become graphite with no barrier, which may be too easy, the precursor alone first goes on depositing at 300 °C in rev-vdW-DF2. Only bare C atoms and chains become graphite, so any other fragments can jam the face, and delay that by over 100 K.", "rev-vdW-DF2": 323.0, "r²SCAN+rVV10": 323.0, "optB88-vdW": 323.0, "RPBE": 323.0}, {"member": "Ru(10-11)", "note": "Perhaps lower in rev-vdW-DF2, r²SCAN+rVV10, optB88-vdW and RPBE. The precursor's carbon has no sink in the model's main runs, so any that stays shuts the face, and limits the growth by assumption. A lack of deposition by the precursor alone, or a window's upper end, is therefore no sign that it's stable. In the other limit, if its carbon can also become graphite with no barrier, which may be too easy, the precursor alone first goes on depositing at 275 °C in rev-vdW-DF2. Only bare C atoms and chains become graphite, so any other fragments can jam the face, and delay that by over 100 K. Near or below the simulated amounts of O*, DFT's layers rebuild the face or react, so their saturation is unsure, and a real face may go on reacting.", "rev-vdW-DF2": 323.0, "r²SCAN+rVV10": 323.0, "optB88-vdW": 323.0, "RPBE": 323.0}, {"member": "Ru(10-15)", "note": "Perhaps lower in rev-vdW-DF2, r²SCAN+rVV10, optB88-vdW and RPBE. In the model all sites are alike, and each fragment and top has the best place that was found, so on this face every site can act as the step's edge, and the terraces have no paths of their own. As the precursor lands, a ligand already lets go of much of its hold on the metal, so its binding includes that, and its first barriers aren't those of the whole molecule. Whether a search finds such a form is partly chance, and can make similar precursors' binding differ by over 2 eV. The precursor's carbon has no sink in the model's main runs, so any that stays shuts the face, and limits the growth by assumption. A lack of deposition by the precursor alone, or a window's upper end, is therefore no sign that it's stable. In the other limit, if its carbon can also become graphite with no barrier, which may be too easy, the precursor alone first goes on depositing at 125 °C in rev-vdW-DF2. Only bare C atoms and chains become graphite, so any other fragments can jam the face, and delay that by over 100 K.", "rev-vdW-DF2": 323.0, "r²SCAN+rVV10": 323.0, "optB88-vdW": 323.0, "RPBE": 323.0}], "agreement": {"margin": 25.0, "all methods but RPBE": {"on_each_member's_sign": {"agree": 3, "disagree": 0}, "on_each_pair's_order": {"agree": 0, "disagree": 0, "too_close_to_tell": 3}}, "all methods": {"on_each_member's_sign": {"agree": 3, "disagree": 0}, "on_each_pair's_order": {"agree": 0, "disagree": 0, "too_close_to_tell": 3}}, "r²SCAN+rVV10 against rev-vdW-DF2": {"on_each_member's_sign": {"agree": 3, "disagree": 0}, "on_each_pair's_order": {"agree": 0, "disagree": 0, "too_close_to_tell": 3}, "mean_difference": 0.0, "mean_absolute_difference_as_percent_of_the_mean_size": 0.0, "mean_absolute_difference_in_changes_between_members_as_percent_of_their_mean_size": null}, "optB88-vdW against rev-vdW-DF2": {"on_each_member's_sign": {"agree": 3, "disagree": 0}, "on_each_pair's_order": {"agree": 0, "disagree": 0, "too_close_to_tell": 3}, "mean_difference": 0.0, "mean_absolute_difference_as_percent_of_the_mean_size": 0.0, "mean_absolute_difference_in_changes_between_members_as_percent_of_their_mean_size": null}, "RPBE against rev-vdW-DF2": {"on_each_member's_sign": {"agree": 3, "disagree": 0}, "on_each_pair's_order": {"agree": 0, "disagree": 0, "too_close_to_tell": 3}, "mean_difference": 0.0, "mean_absolute_difference_as_percent_of_the_mean_size": 0.0, "mean_absolute_difference_in_changes_between_members_as_percent_of_their_mean_size": null}}}, {"quantity": "the lowest temperature at which the precursor by itself goes on depositing if its carbon can also become graphite with no barrier, in K", "methods_and_checks": ["Our own mean-field simulations of thermal ALD on one face of the film, every 25 °C from 50 to 650 °C, with rate constants from plane-wave DFT: rev-vdW-DF2's structures and vibrations, and each functional's single points. Doses are 10 Pa of the precursor for 2 s and 100 Pa of each co-reactant for 10 s. optB88-vdW is close kin to rev-vdW-DF2, and RPBE has no dispersion, which can give a molecule a false barrier to landing. The model has only the film's own surface and buries free carbon only where a quantity says so, so it can miss the decomposition that ends a real window. It assumes that by-products never return, so that an uphill cycle can run, that a dose of Si or B limits itself, and that just one layer of a compound film can react in a cycle, and mixes freely. It also assumes that H and a co-reactant's own species don't crowd the precursor's, though in DFT's layers they do. Many windows rest on that, so a note gives rev-vdW-DF2's value with shared crowding where it differs. Each cycle has its own list of steps, whose choice can change a carbon-bearing precursor's growth hundreds of times, and decide whether there is any. A full layer can jam, since a step's products need their whole size in it, which can give a false lack of growth. Growth can be very sensitive to those sizes: making one residue 7% smaller cut one cycle's a hundredfold, and giving fragments that differ only in H their own sizes, in place of one, moved some onsets by over 200 K, in several functionals alike. Growth counts as the film's where it's near its composition, the precursor doesn't go on depositing with its residues, and no one foreign solid stays favoured, with over one atom a nm² of its foreign elements on the face, through all the doses (in unlimited growth, the precursor's) of the last cycle, or of most of the last ones where they swing. One usually is after some dose, so a real film may be impure. Growth doesn't count as self-limited where a longer dose of the precursor, or of a co-reactant with Al or Zn, was found to raise the deposit steeply, to several layers. All four functionals put every checked deposition from a halide, a carbonyl or RuO4 too far uphill, by about half of its enthalpy's mean size, so a lack of growth, or etching, may be false even where they agree. This model missed our pass mark against published processes (70% of each outcome right, and temperatures within 50 K, better than guessing their median and 75% in order). So did an earlier version, whose cases guided its changes. It ran at its own doses, on flat faces, and is fitted to no case, but wasn't built blind to any. Growth counted, self-limited or not, at any temperature that the paper tried, unless one foreign solid stayed favoured. The figures are rev-vdW-DF2's. Its new cases are too few for a pass. Of 6 processes that grew the metal, it grew it in 3, but all of those are just old cases with one more dose. In 6 that grew an oxide or a nitride, it grew no metal, but nothing else either. For 7 precursors, its temperatures of decomposition were a mean 219 K from the published ones (42% of the absolute temperature; +162 K with its sign), or 120 K (23%; +40 K) if their carbon can become graphite, against 85 K for guessing their median. Many of the published ones are only upper bounds, and one is disputed. On the old cases, which are no test of the changes, it grew the metal in 19 of the 24 that did (RPBE in 4, and rev-vdW-DF2 in 2 if every adsorbate crowds every other), and wrongly in 3 of the 11 that didn't. It was off by 78 K (16%; +58 K) in 18 lowest reported temperatures of growth, against 47 K for guessing, and by 267 K (50%; +255 K) in 8 of decomposition, or 126 K (24%; +37 K) with graphite, against 86 K. Temperatures outside 50 to 650 °C count as those ends, and without graphite 9 of the 15 precursors didn't decompose below 650 °C. Most of the processes that grew the metal burn the ligands of Ru, Rh or Ir, and none confirms the model's growth from a chloride, or of a silicide or an aluminide. The model also missed our pass mark on published processes for Co, Cu, Ni, Pt, W and four nitrides, with no silicide or aluminide among them. They were listed beforehand, but the model was then changed after runs on closely related cycles, and a few weren't calculated. In rev-vdW-DF2 it grew the metal in 13 of 15 that did (7 if every adsorbate crowds every other, and 4 in RPBE), though two of those were only a Cu precursor's own decomposition. The count stayed at 13 until more of nitrogen's steps were added, which made it 14, but that came after these results had been seen, so the gain is no test. It grew the metal in just 2 of 12 more that had been set aside as poorer tests. It grew a conducting nitride in 2 of 10 that did, and only from 450 °C. Of 28 that gave an oxide, another nitride or nothing, it wrongly grew the conductor in 11 (4 with that crowding), and nothing in 14. With O₂ or O₃ as the only co-reactant, all 12 processes of Co, Cu, Ni and W really gave oxides, but it gave the metal in 7. It was off by a mean 122 K (23% of the absolute temperature; +89 K with its sign) in 11 lowest reported temperatures of growth, most of all on the nitrides, against 79 K for guessing their median. In 11 temperatures of decomposition, many only bounds and none on Cu or Ni, it was off by 264 K (51%; +264 K), or 135 K (26%; +84 K) with graphite, against 66 K. Those figures count as 650 °C the 2 that didn't grow below that, and the 7 that didn't decompose (1 with graphite)."], "members": [{"member": "Ru(0001)", "note": "The precursor's carbon has no sink in the model's main runs, so any that stays shuts the face, and limits the growth by assumption. A lack of deposition by the precursor alone, or a window's upper end, is therefore no sign that it's stable. In the other limit, if its carbon can also become graphite with no barrier, which may be too easy, the precursor alone first goes on depositing at 300 °C in rev-vdW-DF2. Only bare C atoms and chains become graphite, so any other fragments can jam the face, and delay that by over 100 K.", "rev-vdW-DF2": 573.0, "r²SCAN+rVV10": 598.0, "optB88-vdW": 573.0, "RPBE": 473.0}, {"member": "Ru(10-11)", "note": "With shared crowding, 523 K. The precursor's carbon has no sink in the model's main runs, so any that stays shuts the face, and limits the growth by assumption. A lack of deposition by the precursor alone, or a window's upper end, is therefore no sign that it's stable. In the other limit, if its carbon can also become graphite with no barrier, which may be too easy, the precursor alone first goes on depositing at 275 °C in rev-vdW-DF2. Only bare C atoms and chains become graphite, so any other fragments can jam the face, and delay that by over 100 K. Near or below the simulated amounts of O*, DFT's layers rebuild the face or react, so their saturation is unsure, and a real face may go on reacting.", "rev-vdW-DF2": 548.0, "r²SCAN+rVV10": 548.0, "optB88-vdW": 573.0, "RPBE": 473.0}, {"member": "Ru(10-15)", "note": "With shared crowding, 473 K. In the model all sites are alike, and each fragment and top has the best place that was found, so on this face every site can act as the step's edge, and the terraces have no paths of their own. As the precursor lands, a ligand already lets go of much of its hold on the metal, so its binding includes that, and its first barriers aren't those of the whole molecule. Whether a search finds such a form is partly chance, and can make similar precursors' binding differ by over 2 eV. The precursor's carbon has no sink in the model's main runs, so any that stays shuts the face, and limits the growth by assumption. A lack of deposition by the precursor alone, or a window's upper end, is therefore no sign that it's stable. In the other limit, if its carbon can also become graphite with no barrier, which may be too easy, the precursor alone first goes on depositing at 125 °C in rev-vdW-DF2. Only bare C atoms and chains become graphite, so any other fragments can jam the face, and delay that by over 100 K.", "rev-vdW-DF2": 398.0, "r²SCAN+rVV10": 423.0, "optB88-vdW": 398.0, "RPBE": 398.0}], "agreement": {"margin": 25.0, "all methods but RPBE": {"on_each_member's_sign": {"agree": 3, "disagree": 0}, "on_each_pair's_order": {"agree": 2, "disagree": 0, "too_close_to_tell": 1}}, "all methods": {"on_each_member's_sign": {"agree": 3, "disagree": 0}, "on_each_pair's_order": {"agree": 2, "disagree": 0, "too_close_to_tell": 1}}, "r²SCAN+rVV10 against rev-vdW-DF2": {"on_each_member's_sign": {"agree": 3, "disagree": 0}, "on_each_pair's_order": {"agree": 2, "disagree": 0, "too_close_to_tell": 1}, "mean_difference": 16.7, "mean_absolute_difference_as_percent_of_the_mean_size": 3.3, "mean_absolute_difference_in_changes_between_members_as_percent_of_their_mean_size": 14.3}, "optB88-vdW against rev-vdW-DF2": {"on_each_member's_sign": {"agree": 3, "disagree": 0}, "on_each_pair's_order": {"agree": 2, "disagree": 0, "too_close_to_tell": 1}, "mean_difference": 8.33, "mean_absolute_difference_as_percent_of_the_mean_size": 1.6, "mean_absolute_difference_in_changes_between_members_as_percent_of_their_mean_size": 14.3}, "RPBE against rev-vdW-DF2": {"on_each_member's_sign": {"agree": 3, "disagree": 0}, "on_each_pair's_order": {"agree": 2, "disagree": 0, "too_close_to_tell": 1}, "mean_difference": -58.3, "mean_absolute_difference_as_percent_of_the_mean_size": 11.5, "mean_absolute_difference_in_changes_between_members_as_percent_of_their_mean_size": 57.1}}}, {"quantity": "the width of the film's window of self-limited growth up to 400 °C, in K (25 for each temperature in it)", "methods_and_checks": ["Our own mean-field simulations of thermal ALD on one face of the film, every 25 °C from 50 to 650 °C, with rate constants from plane-wave DFT: rev-vdW-DF2's structures and vibrations, and each functional's single points. Doses are 10 Pa of the precursor for 2 s and 100 Pa of each co-reactant for 10 s. optB88-vdW is close kin to rev-vdW-DF2, and RPBE has no dispersion, which can give a molecule a false barrier to landing. The model has only the film's own surface and buries free carbon only where a quantity says so, so it can miss the decomposition that ends a real window. It assumes that by-products never return, so that an uphill cycle can run, that a dose of Si or B limits itself, and that just one layer of a compound film can react in a cycle, and mixes freely. It also assumes that H and a co-reactant's own species don't crowd the precursor's, though in DFT's layers they do. Many windows rest on that, so a note gives rev-vdW-DF2's value with shared crowding where it differs. Each cycle has its own list of steps, whose choice can change a carbon-bearing precursor's growth hundreds of times, and decide whether there is any. A full layer can jam, since a step's products need their whole size in it, which can give a false lack of growth. Growth can be very sensitive to those sizes: making one residue 7% smaller cut one cycle's a hundredfold, and giving fragments that differ only in H their own sizes, in place of one, moved some onsets by over 200 K, in several functionals alike. Growth counts as the film's where it's near its composition, the precursor doesn't go on depositing with its residues, and no one foreign solid stays favoured, with over one atom a nm² of its foreign elements on the face, through all the doses (in unlimited growth, the precursor's) of the last cycle, or of most of the last ones where they swing. One usually is after some dose, so a real film may be impure. Growth doesn't count as self-limited where a longer dose of the precursor, or of a co-reactant with Al or Zn, was found to raise the deposit steeply, to several layers. All four functionals put every checked deposition from a halide, a carbonyl or RuO4 too far uphill, by about half of its enthalpy's mean size, so a lack of growth, or etching, may be false even where they agree. This model missed our pass mark against published processes (70% of each outcome right, and temperatures within 50 K, better than guessing their median and 75% in order). So did an earlier version, whose cases guided its changes. It ran at its own doses, on flat faces, and is fitted to no case, but wasn't built blind to any. Growth counted, self-limited or not, at any temperature that the paper tried, unless one foreign solid stayed favoured. The figures are rev-vdW-DF2's. Its new cases are too few for a pass. Of 6 processes that grew the metal, it grew it in 3, but all of those are just old cases with one more dose. In 6 that grew an oxide or a nitride, it grew no metal, but nothing else either. For 7 precursors, its temperatures of decomposition were a mean 219 K from the published ones (42% of the absolute temperature; +162 K with its sign), or 120 K (23%; +40 K) if their carbon can become graphite, against 85 K for guessing their median. Many of the published ones are only upper bounds, and one is disputed. On the old cases, which are no test of the changes, it grew the metal in 19 of the 24 that did (RPBE in 4, and rev-vdW-DF2 in 2 if every adsorbate crowds every other), and wrongly in 3 of the 11 that didn't. It was off by 78 K (16%; +58 K) in 18 lowest reported temperatures of growth, against 47 K for guessing, and by 267 K (50%; +255 K) in 8 of decomposition, or 126 K (24%; +37 K) with graphite, against 86 K. Temperatures outside 50 to 650 °C count as those ends, and without graphite 9 of the 15 precursors didn't decompose below 650 °C. Most of the processes that grew the metal burn the ligands of Ru, Rh or Ir, and none confirms the model's growth from a chloride, or of a silicide or an aluminide. The model also missed our pass mark on published processes for Co, Cu, Ni, Pt, W and four nitrides, with no silicide or aluminide among them. They were listed beforehand, but the model was then changed after runs on closely related cycles, and a few weren't calculated. In rev-vdW-DF2 it grew the metal in 13 of 15 that did (7 if every adsorbate crowds every other, and 4 in RPBE), though two of those were only a Cu precursor's own decomposition. The count stayed at 13 until more of nitrogen's steps were added, which made it 14, but that came after these results had been seen, so the gain is no test. It grew the metal in just 2 of 12 more that had been set aside as poorer tests. It grew a conducting nitride in 2 of 10 that did, and only from 450 °C. Of 28 that gave an oxide, another nitride or nothing, it wrongly grew the conductor in 11 (4 with that crowding), and nothing in 14. With O₂ or O₃ as the only co-reactant, all 12 processes of Co, Cu, Ni and W really gave oxides, but it gave the metal in 7. It was off by a mean 122 K (23% of the absolute temperature; +89 K with its sign) in 11 lowest reported temperatures of growth, most of all on the nitrides, against 79 K for guessing their median. In 11 temperatures of decomposition, many only bounds and none on Cu or Ni, it was off by 264 K (51%; +264 K), or 135 K (26%; +84 K) with graphite, against 66 K. Those figures count as 650 °C the 2 that didn't grow below that, and the 7 that didn't decompose (1 with graphite)."], "members": [{"member": "Ru(0001)", "note": "With shared crowding, 50 K. The precursor's own deposition leaves 200 K of rev-vdW-DF2's window if its carbon can also become graphite with no barrier. At 250 °C rev-vdW-DF2 favours solid C after Ru(tmm)(CO)3, by 1.01 eV an atom; and RuO2 after O2, by 0.72 eV an atom. The model keeps such atoms on top, for another dose to remove, so a real film may be less pure, or that solid. The precursor's carbon has no sink in the model's main runs, so any that stays shuts the face, and limits the growth by assumption. A lack of deposition by the precursor alone, or a window's upper end, is therefore no sign that it's stable. In the other limit, if its carbon can also become graphite with no barrier, which may be too easy, the precursor alone first goes on depositing at 300 °C in rev-vdW-DF2. Only bare C atoms and chains become graphite, so any other fragments can jam the face, and delay that by over 100 K. RuO2 leaves as fast as its vapour pressure in the model allows at 500 °C in RPBE. That rate is an upper bound, and the pressure can be several powers of ten off, so any etching, onset or end of growth there is unsure.", "rev-vdW-DF2": 300.0, "r²SCAN+rVV10": 275.0, "optB88-vdW": 275.0, "RPBE": 250.0}, {"member": "Ru(10-11)", "note": "With shared crowding, 50 K. The precursor's own deposition leaves 225 K of rev-vdW-DF2's window if its carbon can also become graphite with no barrier. At 225 °C rev-vdW-DF2 favours solid C after Ru(tmm)(CO)3, by 0.80 eV an atom; and RuO2 after O2, by 0.74 eV an atom. The model keeps such atoms on top, for another dose to remove, so a real film may be less pure, or that solid. The precursor's carbon has no sink in the model's main runs, so any that stays shuts the face, and limits the growth by assumption. A lack of deposition by the precursor alone, or a window's upper end, is therefore no sign that it's stable. In the other limit, if its carbon can also become graphite with no barrier, which may be too easy, the precursor alone first goes on depositing at 275 °C in rev-vdW-DF2. Only bare C atoms and chains become graphite, so any other fragments can jam the face, and delay that by over 100 K. RuO3 leaves as fast as its vapour pressure in the model allows at 625 to 650 °C in r²SCAN+rVV10. That rate is an upper bound, and the pressure can be several powers of ten off, so any etching, onset or end of growth there is unsure. Near or below the simulated amounts of O*, DFT's layers rebuild the face or react, so their saturation is unsure, and a real face may go on reacting.", "rev-vdW-DF2": 375.0, "r²SCAN+rVV10": 375.0, "optB88-vdW": 350.0, "RPBE": 325.0}, {"member": "Ru(10-15)", "note": "With shared crowding, 175 K. The precursor's own deposition leaves 0 K of rev-vdW-DF2's window if its carbon can also become graphite with no barrier. At 275 °C rev-vdW-DF2 favours solid C after Ru(tmm)(CO)3, by 0.93 eV an atom; and RuO2 after O2, by 0.70 eV an atom. The model keeps such atoms on top, for another dose to remove, so a real film may be less pure, or that solid. In the model all sites are alike, and each fragment and top has the best place that was found, so on this face every site can act as the step's edge, and the terraces have no paths of their own. As the precursor lands, a ligand already lets go of much of its hold on the metal, so its binding includes that, and its first barriers aren't those of the whole molecule. Whether a search finds such a form is partly chance, and can make similar precursors' binding differ by over 2 eV. The precursor's carbon has no sink in the model's main runs, so any that stays shuts the face, and limits the growth by assumption. A lack of deposition by the precursor alone, or a window's upper end, is therefore no sign that it's stable. In the other limit, if its carbon can also become graphite with no barrier, which may be too easy, the precursor alone first goes on depositing at 125 °C in rev-vdW-DF2. Only bare C atoms and chains become graphite, so any other fragments can jam the face, and delay that by over 100 K. RuO2 or RuO3 leaves as fast as its vapour pressure in the model allows at 550 to 650 °C in rev-vdW-DF2; 600 to 650 °C in r²SCAN+rVV10; 525 to 650 °C in optB88-vdW; 400 to 575 °C in RPBE. That rate is an upper bound, and the pressure can be several powers of ten off, so any etching, onset or end of growth there is unsure. Up to 400 °C the film is etched as RuO4 in only some functionals (275 to 400 °C in RPBE), so that may be their error.", "rev-vdW-DF2": 300.0, "r²SCAN+rVV10": 300.0, "optB88-vdW": 275.0, "RPBE": 150.0}], "agreement": {"margin": 25.0, "all methods but RPBE": {"on_each_member's_sign": {"agree": 3, "disagree": 0}, "on_each_pair's_order": {"agree": 2, "disagree": 0, "too_close_to_tell": 1}}, "all methods": {"on_each_member's_sign": {"agree": 3, "disagree": 0}, "on_each_pair's_order": {"agree": 2, "disagree": 0, "too_close_to_tell": 1}}, "r²SCAN+rVV10 against rev-vdW-DF2": {"on_each_member's_sign": {"agree": 3, "disagree": 0}, "on_each_pair's_order": {"agree": 2, "disagree": 0, "too_close_to_tell": 1}, "mean_difference": -8.33, "mean_absolute_difference_as_percent_of_the_mean_size": 2.6, "mean_absolute_difference_in_changes_between_members_as_percent_of_their_mean_size": 33.3}, "optB88-vdW against rev-vdW-DF2": {"on_each_member's_sign": {"agree": 3, "disagree": 0}, "on_each_pair's_order": {"agree": 2, "disagree": 0, "too_close_to_tell": 1}, "mean_difference": -25.0, "mean_absolute_difference_as_percent_of_the_mean_size": 7.7, "mean_absolute_difference_in_changes_between_members_as_percent_of_their_mean_size": 0.0}, "RPBE against rev-vdW-DF2": {"on_each_member's_sign": {"agree": 3, "disagree": 0}, "on_each_pair's_order": {"agree": 2, "disagree": 0, "too_close_to_tell": 1}, "mean_difference": -83.3, "mean_absolute_difference_as_percent_of_the_mean_size": 25.6, "mean_absolute_difference_in_changes_between_members_as_percent_of_their_mean_size": 133.3}}}]}